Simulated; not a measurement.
{"series": "Competing phases: a (hkl) superlattice of perovskite SrTiO₃ and SrSnO₃, with 1 and 1 planes of cations in turn, stress-free", "what_changes": "the layers' plane", "about": "These values are gathered from the members' own records, and the series may have further members that aren't given here. A pair of members is compared in the methods that have both. The methods disagree on it if two put it in opposite orders, each by more than any stated margin, and it's otherwise too close to tell if one is within that margin. Signs are counted likewise. A percentage is null where the mean size is within the margin. Agreement between methods doesn't show that they're right.", "quantities": [{"quantity": "its energy over the compounds into which it could split, in meV per formula unit", "methods_and_checks": ["DFT in VASP at 0 K, in small ordered cells, from structures that the learned potential PET-MAD proposed. Each functional has its own relaxations, but for HSE06, which is on the r²SCAN+rVV10 structures. For such cells it has no check against measurements."], "members": [{"member": "(001)", "r²SCAN+rVV10": 27.9, "PBEsol": 34.6, "LDA": 34.6, "HSE06": 34.4}, {"member": "(110)", "r²SCAN+rVV10": 53.1, "PBEsol": 58.0, "LDA": 65.7, "HSE06": 51.8}, {"member": "(111)", "r²SCAN+rVV10": 37.2, "PBEsol": 43.0, "LDA": 42.3, "HSE06": 42.7}], "agreement": {"margin": 1.5, "all methods": {"on_each_member's_sign": {"agree": 3, "disagree": 0}, "on_each_pair's_order": {"agree": 3, "disagree": 0}}, "PBEsol against r²SCAN+rVV10": {"on_each_member's_sign": {"agree": 3, "disagree": 0}, "on_each_pair's_order": {"agree": 3, "disagree": 0}, "mean_difference": 5.8, "mean_absolute_difference_as_percent_of_the_mean_size": 14.7, "mean_absolute_difference_in_changes_between_members_as_percent_of_their_mean_size": 7.1}, "LDA against r²SCAN+rVV10": {"on_each_member's_sign": {"agree": 3, "disagree": 0}, "on_each_pair's_order": {"agree": 3, "disagree": 0}, "mean_difference": 8.13, "mean_absolute_difference_as_percent_of_the_mean_size": 20.6, "mean_absolute_difference_in_changes_between_members_as_percent_of_their_mean_size": 29.8}, "HSE06 against r²SCAN+rVV10": {"on_each_member's_sign": {"agree": 3, "disagree": 0}, "on_each_pair's_order": {"agree": 3, "disagree": 0}, "mean_difference": 3.57, "mean_absolute_difference_as_percent_of_the_mean_size": 11.3, "mean_absolute_difference_in_changes_between_members_as_percent_of_their_mean_size": 31.0}}}]}